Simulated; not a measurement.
{"formula": "Fr4Pd(PO4)2", "space_group": "P-1", "property": "effective masses", "method": {"name": "r²SCAN without spin–orbit coupling or phonons, as the bare bands' conductivity masses, averaged over each edge's carriers at 300 K", "program": "The DFT code and BoltzTraP2 26.3.1"}, "notes": ["A carrier's mass is the harmonic mean over directions.", "The distance to the next band is the least at one k-point, among the states within 0.1 eV of the edge.", "A density-of-states mass gives the effective density of states at 300 K, and can lie under the conductivity mass where a band isn't parabolic.", "Values are capped at 50 mₑ. A heavier mass is only rough, and the interpolation's noise can make it far too light.", "Coordinates of k are in the reciprocal axes of the conventional cell.", "The remaining notes are on the crystal's structure and ground state.", "Nearly all the compounds of Fr from which the hull is built are copies of like elements' compounds, so a missing competing phase is likelier than usual.", "In our tests on compounds of Rh, Ir, Pd, Pt or Au with oxygen or a halogen, the gap in r²SCAN was typically 30 to 50% narrower than HSE06's, which may itself be too wide."], "caution": "Some of these results are doubtful; see the notes after them.", "values": {"electron_mass_mₑ": 42, "electron_masses_by_direction_mₑ": {"at 12° from [10−1]": 21, "at 21° from [1−10]": "over 50", "at 6° from [111]": "over 50"}, "electron_density_of_states_mass_mₑ": 15, "effective_density_of_conduction_states_at_300_K_per_cm3": 1.4e+21, "conduction_bottom_at": "zone-boundary point k = (0, 0.5, 0.5)", "distance_to_the_next_conduction_band_eV": 1.18, "hole_mass_mₑ": 46, "hole_masses_by_direction_mₑ": {"at 4° from b": 19, "at 6° from c": "over 50", "at 3° from the normal to the bc plane": "over 50"}, "hole_density_of_states_mass_mₑ": 18, "effective_density_of_valence_states_at_300_K_per_cm3": 2e+21, "valence_top_at": "zone-boundary point k = (0.5, 0.5, 0.5)", "distance_to_the_next_valence_band_eV": 0.14}, "structure": {"cell": {"a": 6.466, "b": 7.363, "c": 7.834, "alpha": 81.34, "beta": 71.22, "gamma": 72.56}, "sites": [["Fr", "2i", 0.2932, 0.7733, 0.5094], ["Fr", "2i", 0.3247, 0.2991, 0.1107], ["Pd", "1a", 0, 0, 0], ["P", "2i", 0.1324, 0.2436, 0.724], ["O", "2i", 0.1157, 0.7674, 0.1579], ["O", "2i", 0.1736, 0.2145, 0.5271], ["O", "2i", 0.2767, 0.0614, 0.8136], ["O", "2i", 0.183, 0.4224, 0.7539]], "relaxed_in": "r²SCAN", "starting_structure": "a guess, made by putting other elements into another crystal's structure, with its cell estimated from like compounds, by learned potentials and a fit to DFT's volumes"}, "ground_state": {"method": "r²SCAN", "program": "dft", "energy_above_hull_meV_per_atom": 0, "magnetic_order": "none"}, "notes_on_the_results": {"notes": ["Electrons, whose edge lies at the zone-boundary point k = (0, 0.5, 0.5): 21.3 mₑ at 12° from [10−1], 58 at 21° from [1−10] and 130 at 6° from [111], with a harmonic mean of 41.8. Their density-of-states mass, with all bands and valleys, is 14.8 mₑ. At the edge's own wavevector, the next band lies 2.15 eV higher. Among the states within 0.1 eV of the edge, that vertical distance falls to about 1.18 eV.", "The valence band comes within 0.02 eV of its top at the zone-boundary point k = (0, 0.5, 0.5) too.", "Holes, whose edge lies at the zone-boundary point k = (0.5, 0.5, 0.5): 19.2 mₑ at 4° from b, 97 at 6° from c and 410 at 3° from the normal to the bc plane, with a harmonic mean of 46.3. Their band comes within 0.02 eV of that edge at the zone-boundary point k = (0, 0.5, 0.5), where the gap counts as direct. Their density-of-states mass, with all bands and valleys, is 18.4 mₑ. At the edge's own wavevector, the next band lies 0.20 eV lower. Among the states within 0.1 eV of the edge, that vertical distance falls to about 0.14 eV.", "The remaining notes are on the crystal's structure and ground state.", "The crystal's relaxation moved far from the starting structure."], "on_the_method": {"known_error": "We have no test on bands as narrow as its electrons' and holes', whose masses depend strongly on the functional, and whose real carriers often hop as small polarons."}}, "run_times": {"this_property": ["r²SCAN single point with band energies, 4 runs (15 atoms, 36 k-points): from 21 s (bands at 52 k-points) to 1.9 min (bands at 320 k-points) on 16 vCPUs (Intel Xeon), summing to 3.8 min.", "BoltzTraP2, band interpolation and Boltzmann transport (15 atoms, 3 bands, 104 irreducible k-points): 3 s on 4 vCPUs (AMD EPYC).", "Together these used 60 vCPU-minutes."]}}